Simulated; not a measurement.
{"formula": "LaPt2Sb2", "space_group": "P2_1/m", "property": "Bader charges", "method": {"name": "r²SCAN, with Bader's analysis of the density", "program": "our DFT code", "known_error": "In our tests on over 100 crystals, our DFT code's and VASP's mean charges of an element differed by 0.01 e in the median, and by about 0.3 e at most, in perchlorates, where our DFT code's match a calculation with all the electrons."}, "notes": ["Sites are numbered by element in the order of the structure's list, and are given only where an element's atoms differ by 0.05 e or more.", "A Bader charge is not an oxidation state: in a salt it's usually smaller, and in an alloy it also counts how the atoms share the space.", "Our own script averages the atoms' charges, and gives any maximum of the density on a bond between two like atoms of a non-metal or metalloid to those atoms.", "Electrons between the atoms, as in an electride, count as an atom's unless the density has a maximum there.", "The values leave out spin–orbit coupling."], "caution": "The crystal's structure or ground state is in some doubt; see the notes after the results.", "values": {"mean_charges_e": {"La": 1.65, "Pt": -1.11, "Sb": 0.29}, "charges_of_unlike_sites_e": {"Pt1": -1.22, "Pt2": -1.0}, "mean_basin_volumes_Å3": {"La": 22.9, "Pt": 24.1, "Sb": 22.0}}, "structure": {"cell": {"a": 4.781, "b": 4.685, "c": 10.278, "beta": 91.2}, "sites": [["La", "2e", 0.2355, 0.25, 0.2397], ["Pt", "2e", 0.2517, 0.25, 0.6218], ["Pt", "2e", 0.814, 0.25, 0.0066], ["Sb", "2e", 0.3038, 0.25, 0.8764], ["Sb", "2e", 0.7485, 0.25, 0.5024]], "relaxed_in": "r²SCAN", "starting_structure": "a guess, made by putting other elements into another crystal's structure, and relaxing or resizing it with learned potentials"}, "ground_state": {"method": "r²SCAN", "program": "our DFT code", "energy_above_hull_meV_per_atom": 8, "magnetic_order": "none"}, "notes_on_the_results": {"notes": ["The remaining notes are on the crystal's structure and ground state.", "Learned potentials relaxed some other structures of this formula and put them higher, and DFT didn't calculate them, so one may still be lower."]}, "run_times": {"this_property": ["Our DFT code, r²SCAN single point with Bader charges (10 atoms, 384 k-points): 17 s on 16 vCPUs (AMD EPYC)."]}}